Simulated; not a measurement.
{"reaction": "Ti(N(CH3)2)2Cl2 + H → Ti(N(CH3)2)2Cl + HCl", "what": "Abstraction in the gas: H takes Cl from Ti.", "about": "One reaction of two uncharged molecules in the gas. The first is a precursor for atomic layer or chemical vapour deposition, a fragment of one or the product of its earlier exchanges, and the other a co-reactant, etchant, by-product or radical that it may meet. Such reactions run where doses overlap, and are only analogues of those on a surface. The reaction was listed by rule, so the same pair may react faster in another way, and its molecules may never have been made. Each is taken as a monomer, though some, such as BH3 and many of Al's, dimerise. Formulas show which atoms are joined, and no multiple bonds.", "method": {"program": "PySCF 2.15.1, in Gaussian basis sets with density fitting. Elements beyond Kr have scalar-relativistic core potentials, and lighter ones no relativity.", "search": "The learned potential OrbMol-v2 searched each molecule's shapes, conformers and spins. It sought the path from random guesses with the bonds half made, and by drawing the free molecules together, and followed each saddle down on both sides. Isomers of one complex are taken to interconvert freely.", "structures": "The lowest few forms of each molecule and the lowest path's saddles were relaxed in ωB97X-D3(BJ), in def2-TZVP with def2-SVP on C and H. So were that path's intermediates, and the reactants' complex and the deepest one where the potential binds them by over 34 kJ/mol, in one whole spin. That functional also gave the harmonic vibrations (by finite differences), the dipoles, the Mayer bond orders and the Hirshfeld charges, whose free atoms are spherical, spin-restricted Hartree–Fock ones.", "energies": "Single points on those structures in def2-TZVPD, with no counterpoise correction. ωB97M-V is the main method, and each molecule has the spin that is lowest in it. Open shells are unrestricted, and so is a singlet saddle, pair's complex or molecule with a partly filled d shell, where ωB97X-D3(BJ) finds that lower. Those states were tested for stability only in that functional, from which the others start. The d⁰ molecules of Cr, Ru and Os were tested too, unless a doubt says otherwise, but are taken as open shells only where all four functionals prefer that by 8 kJ/mol or more, since exact exchange favours it. Other singlet molecules are restricted and untested. r²SCAN has no exact exchange, and usually puts barriers too low. Spin–orbit coupling is left out, but for the levels of free O, OH and halogen atoms, which are from separate first-order PBE0 runs in our DFT code.", "thermal_terms": "Ideal gases at 1 bar, of rigid rotors with unscaled harmonic vibrations, each in one conformer. The entropy of modes under about 100 cm⁻¹ is damped by Grimme's formula. All the methods share these terms.", "rates": "Transition-state theory from the free reactants over each saddle, with Eckart's tunnelling. That is in series with their meeting, as hard spheres 5 Å across, and with the products' parting, by detailed balance with such a meeting (or for a single product, with its falling apart at kT/h). They're forward rates, in the limit of high pressure, with any complex in a steady state. An error of 10 kJ/mol changes one eightfold at 300 °C. The shared entropies' error can be tenfold too, and isn't in the spread."}, "known_errors": ["Against measurements on small molecules, ωB97M-V missed three of our five marks. Its reaction enthalpies are off by 7 kJ/mol on average (8%) in 27 cases with no transition metal, which passed, and by 20 (24%) in 14 with one, which missed. Its 16 rates of abstraction are off threefold on average, which passed. Its 12 other rates are off twentyfold, and their changes between like cases by 106%, which missed. The worst are its only two of transition metals: Ti(NMe2)4 with NH3 is ten million times too slow, for no known reason, and Fe(CO)4 with H2, which changes spin, 20,000 times too fast. Its 20 activation energies are off by 7 kJ/mol (42%), which missed. In that order CCSD(T), which lacks that Ti case, is off by 6%, 16%, elevenfold, eightfold and 21%. Four more cases have no calculated rate. Nearly all the rates are of silanes and germanes, and none is of Mo, W, Ru, Rh or Ir, nor of an exchange between centres, a silylation, an addition to an oxo or a transfer of O.", "In 47 random cases with a rate, most of them small, a separate search from other random starts gave one over ten times higher in 1 (2%), by 300,000 times, and over ten times lower in 2.", "DFT refines only the potential's lowest saddle for a stage, unless that fails. "], "molecules": {"Ti(N(CH3)2)2Cl2": {"spin": "singlet", "reacting_bonds": ["Ti–Cl 2.23 Å, order 1.03"], "dipole_D": 4.69, "symmetry_number": 1}, "H": {"spin": "doublet", "dipole_D": 0.0, "symmetry_number": 1}, "Ti(N(CH3)2)2Cl": {"spin": "doublet", "dipole_D": 3.63, "symmetry_number": 2}, "HCl": {"spin": "singlet", "reacting_bonds": ["H–Cl 1.28 Å, order 0.99"], "dipole_D": 1.26, "symmetry_number": 1}}, "reaction_enthalpy_at_298_K_kJ_mol": {"ωB97M-V": -10.2, "PW6B95-D3(BJ)": 1.5, "PBE0-D3(BJ)": 8.5, "r²SCAN-D4": 31.2, "range": "41.4 kJ/mol, 322% of their mean size", "signs": "differ"}, "of_which_zero_point_kJ_mol": 11.1, "reaction_entropy_at_298_K_J_mol_K": 47.7, "ωB97M-V_reaction_free_energy_at_1_bar_kJ_mol": {"100 °C": -27.9, "200 °C": -32.2, "300 °C": -36.1, "400 °C": -39.8}, "paths": [{"whole_spin": "doublet", "tries": 224, "path": "The lowest found. A lower one may exist.", "stages": [{"saddle_between": "the reactants' complex and the products' complex, by descents in DFT", "imaginary_mode_cm-1": "2386i", "enthalpy_over_the_free_reactants_at_298_K_kJ_mol": {"ωB97M-V": 55.2, "PW6B95-D3(BJ)": 41.0, "PBE0-D3(BJ)": 37.4, "r²SCAN-D4": 24.3, "range": "30.9 kJ/mol, 78% of their mean size", "signs": "agree"}, "of_which_zero_point_kJ_mol": 1.2, "entropy_at_298_K_J_mol_K": -88.9, "parting": ["Ti–Cl 2.27 Å, order 0.86"], "forming": ["H–Cl 1.60 Å, order 0.41"], "other_bonds_between_the_two": ["Ti–H 3.30 Å, order 0.19"], "charge_on_the_first_reactants_atoms_e": 0.0, "spin_on_them": 0.57, "structure_Å": "Ti 0.00 0.00 0.00; C 2.34 -0.08 -1.47; H 2.83 -0.98 -1.89; H 3.07 0.75 -1.48; H 1.52 0.20 -2.16; N 1.82 -0.32 -0.14; C 2.82 -0.66 0.86; H 3.57 0.15 0.95; H 2.34 -0.81 1.83; H 3.35 -1.59 0.58; C -0.61 -2.07 -2.11; H -0.90 -1.82 -3.15; H 0.48 -2.22 -2.09; H -1.09 -3.03 -1.85; N -1.00 -1.03 -1.19; C -2.42 -0.77 -1.14; H -2.65 0.02 -0.39; H -2.99 -1.67 -0.84; H -2.81 -0.41 -2.11; Cl -0.36 2.17 -0.59; Cl -0.67 -0.40 2.11; H -0.23 2.49 -2.15"}], "lowest_complexes_found": [{"what": "an intermediate with both the old and the new bonds, off the path that was found", "enthalpy_over_the_free_reactants_at_298_K_kJ_mol": {"ωB97M-V": -47.6, "PW6B95-D3(BJ)": -36.7, "PBE0-D3(BJ)": -34.9, "r²SCAN-D4": -6.1, "range": "41.5 kJ/mol, 132% of their mean size", "signs": "agree"}, "entropy_at_298_K_J_mol_K": -86.3, "parting": ["Ti–Cl 2.56 Å, order 0.43"], "forming": ["H–Cl 1.37 Å, order 0.72"], "other_bonds_between_the_two": ["Cl–H 1.89 Å, order 0.21"], "charge_on_the_first_reactants_atoms_e": -0.11, "spin_on_them": 0.99}, {"what": "the reactants' complex", "enthalpy_over_the_free_reactants_at_298_K_kJ_mol": {"ωB97M-V": -23.0, "PW6B95-D3(BJ)": -27.5, "PBE0-D3(BJ)": -25.6, "r²SCAN-D4": -35.9, "range": "12.9 kJ/mol, 46% of their mean size", "signs": "agree"}, "entropy_at_298_K_J_mol_K": -96.7, "parting": ["Ti–Cl 2.24 Å, order 1.07"], "forming": ["H–Cl 2.72 Å, order 0.00"], "other_bonds_between_the_two": ["Ti–H 1.74 Å, order 0.70", "N–H 1.82 Å, order 0.20"], "charge_on_the_first_reactants_atoms_e": 0.06, "spin_on_them": 0.86}]}], "rates": {"°C": [100, 200, 300, 400], "log10_rate_constant_cm3_per_molecule_and_s": {"ωB97M-V": [-16.8, -15.9, -15.1, -14.5], "PW6B95-D3(BJ)": [-15.2, -14.5, -13.9, -13.4], "PBE0-D3(BJ)": [-14.9, -14.1, -13.6, -13.2], "r²SCAN-D4": [-14.5, -13.6, -13.0, -12.6], "range": [2.3, 2.3, 2.1, 1.9]}, "ωB97M-V_log10_chance_per_collision": [-8.2, -7.3, -6.6, -6.0], "ωB97M-V_limited_at_300_°C_by": "a saddle", "ωB97M-V_tunnelling_factor_at_the_highest_saddle": [91.0, 13.0, 5.4, 3.3]}, "doubts": ["Some of these results are doubtful; see the notes after them."], "notes_on_the_results": {"doubts": ["DFT didn't confirm the potential's lowest saddle for a stage of the doublet path, so the one given is from its next, which was up to 39 kJ/mol higher."]}, "run_times": ["search over shapes, conformers and spins, with the learned potential OrbMol-v2, 3 runs (2 to 21 atoms): 10 to 84 s each on 4 vCPUs (AMD EPYC).", "ωB97X-D3(BJ) relaxations and vibrations, and single points in four functionals, in PySCF, 2 runs (20 to 21 atoms): 2,539 to 2,756 s each on 8 vCPUs (AMD EPYC).", "ωB97X-D3(BJ) relaxations and vibrations, and single points in four functionals, in PySCF, 2 runs (1 to 2 atoms): 3 to 8 s each on 4 vCPUs (AMD EPYC).", "search for a reaction's path, with the learned potential OrbMol-v2, 2 runs (22 atoms): 470 to 938 s each on 16 vCPUs (AMD EPYC, Intel Xeon).", "ωB97X-D3(BJ) saddle search and vibrations, and single points in four functionals, in PySCF (22 atoms): 14,762 s on 16 vCPUs (AMD EPYC).", "ωB97X-D3(BJ) relaxation of a complex, its vibrations, and single points in four functionals, in PySCF, 2 runs (22 atoms): 1,945 to 2,999 s each on 16 vCPUs (AMD EPYC)."]}